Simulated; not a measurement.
{"formula": "RbKPoSe4", "space_group": "Cm", "property": "band gap", "method": {"name": "HSE06, without phonons or spin–orbit coupling, but for the values that name the coupling", "program": "dft", "known_error": "In our tests on 150 semiconductors to which it gave 1 to 4 eV, HSE06 missed the measured gap by 0.3 eV on average, and was up to about 1 eV too narrow in ionic ones."}, "notes": ["HSE06's band edges were sought on its k-mesh, at points where the ground state's bands lie at or near their edges, and where its own levels pointed to a narrower gap. So a place that symmetry doesn't fix is usually taken from those bands, and is only rough.", "The change that spin–orbit coupling makes to the gap is from HSE06 made self-consistent with it.", "In our tests on 16 gaps under 4 eV, HSE06 with the coupling was 0.2 eV narrower than measured on average, and it can be 1 eV narrower in an ionic crystal.", "Coordinates of k are in the reciprocal axes of the conventional cell.", "The remaining notes are on the crystal's structure and ground state.", "Nearly all the compounds of Po from which the hull is built are copies of like elements' compounds, so a missing competing phase is likelier than usual."], "structure": {"cell": {"a": 10.792, "b": 8.523, "c": 5.313, "beta": 115.9}, "sites": [["Rb", "2a", 0, 0, 0], ["K", "2a", 0.3508, 0, 0.6491], ["Po", "2a", 0.6757, 0, 0.3229], ["Se", "4b", 0.0882, 0.2569, 0.5892], ["Se", "4b", 0.2634, 0.2541, 0.0608]], "relaxed_in": "r²SCAN+rVV10", "starting_structure": "a guess, made by putting other elements into another crystal's structure, with its cell estimated from like compounds, by learned potentials and a fit to DFT's volumes"}, "values": {"band_gap_eV": 1.54, "gap_type": "indirect", "valence_top_at": "Γ", "conduction_bottom_at": "near k = (1, 0.33, −0.5)", "least_direct_gap_eV": 1.8, "least_direct_gap_at": "near k = (0.77, 0.39, −0.37)", "band_gap_with_spin_orbit_eV": 1.48, "least_direct_gap_with_spin_orbit_eV": 1.73}, "ground_state": {"method": "r²SCAN+rVV10", "program": "dft", "energy_above_hull_meV_per_atom": 3, "band_gap_eV": 1.01, "band_gap_with_spin_orbit_eV": 0.96, "magnetic_order": "none"}, "run_times": {"this_property": ["HSE06 single point with band energies, 2 runs (7 atoms): 26 s (24 k-points, bands at 2 k-points) and 1.7 min (75 k-points, bands at 7 k-points) on 16 vCPUs (Intel Xeon).", "HSE06+SOC single point with band energies (7 atoms, 24 k-points, bands at 2 k-points): 4.2 min on 16 vCPUs (Intel Xeon).", "Together these used 1.7 vCPU-hours."]}}